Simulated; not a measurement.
{"material": "P-3m1 MgI₂(0001) on P-3m1 La₂O₃(01-11)", "family": "junctions of semiconductors and insulators", "design": {"substrate": "La2O3", "film": "MgI2", "fit": 1}, "method": "One abrupt interface between two stoichiometric slabs in vacuum, at 0 K, with the film strained to the substrate. Indices are on the axes of each space group's standard setting. Each crystal was relaxed beforehand in r²SCAN+rVV10 in VASP. The learned potential PET-MAD ranked its faces and endings, and with D3 chose the arrangement, and but for magnetic metals and some other magnets set the film's thinning and inner displacements and each slab's far face, which DFT holds as they are. r²SCAN+rVV10 in our DFT code (PAW, 480 eV, dipole correction) relaxed up to 6 Å on each side of the interface, and the same atoms of each slab alone, for up to three pairs of endings. The values are those of the pair with the highest work of separation less the cost of its two cuts, which is the potential's less what the bare slabs gain in DFT. Band edges are those of the unstrained bulk crystals in HSE06, plus any spin–orbit shift from r²SCAN in VASP, lined up by the atoms' potentials in each slab's middle, and followed to the interface along any field there.", "check_against_measurements": {"summary": "The valence offsets were compared with published measurements on 103 pairs, whatever face was measured, and the conduction offsets on 40, many of them derived from measured gaps. They were 0.91 and 0.93 eV off (root mean square). Half of the valence offsets were within 0.38 eV, but 19 missed by over 1 eV, and the worst by 3.9 eV. Sorted afterwards, those with a face that is said to be made neutral by a partly filled plane, or with a warning of a field, did no better than predicting no change, and those with a gap of over 6 eV were about 1.2 eV off. The work and the dipole are unchecked. About a fifth of the library was added after this comparison: most of its magnets, ordered alloys and semimetals, every crystal of over 24 atoms, and those with Pr, Nd or a noble gas.", "properties": {"valence offset": {"bar": "missed, with a mean error in a change of 0.92 eV, against a bar of 0.35 and 1.76 for predicting no change", "least_change_taken_as_resolved": "0.95 eV"}, "conduction offset": {"bar": "missed, with a mean error in a change of 0.70 eV, against a bar of 0.35 and 1.42 for predicting no change", "least_change_taken_as_resolved": "0.95 eV"}}}, "warnings": ["Nothing tests how far the two crystals would react in time, or whether this interface could be grown. Other faces, endings or oxygen contents can give very different values."], "substrate": {"formula": "La2O3", "space_group": "P-3m1", "lattice_lengths_A": [3.924, 3.924, 6.077], "face": "(01-11)", "cells_in_the_ending": 1, "outer_planes_before_relaxing": "O, LaO at 0.8 Å, La at 1.2 Å, O at 1.9 Å", "on_the_relaxed_bare_face": "each element's outermost atom lies at a depth of 0.0 Å for O and 0.6 Å for La", "hse06_gap_eV": 5.27, "r2scan_rvv10_gap_without_spin_orbit_coupling_eV": 4.18, "spin_orbit_coupling_included": true, "bare_ionisation_energy_eV": 5.92, "bare_electron_affinity_eV": 0.65}, "film": {"formula": "MgI2", "space_group": "P-3m1", "lattice_lengths_A": [4.155, 4.155, 6.869], "face": "(0001)", "cells_in_the_ending": 1, "outer_planes_before_relaxing": "I, Mg at 1.7 Å", "on_the_relaxed_bare_face": "each element's outermost atom lies at a depth of 0.0 Å for I and 1.6 Å for Mg", "note": "The lattice lengths are the unstrained crystal's, and the bare levels the strained film's.", "hse06_gap_eV": 4.14, "r2scan_rvv10_gap_without_spin_orbit_coupling_eV": 4.08, "spin_orbit_coupling_included": true, "bare_ionisation_energy_eV": 6.69, "bare_electron_affinity_eV": 2.55}, "fit": "7 cells of MgI₂(0001) on 4 of La₂O₃(01-11), with [1-100] along [1-213], in 109.3 Å² and 203 atoms; the film is strained by +5.0% and −0.5% in the plane and −1.1% along its normal", "values": {"valence_offset_eV": -0.84, "conduction_offset_eV": -1.97, "work_of_separation_J_per_m2": 0.28, "shortest_distance_across_A": 3.32, "interface_dipole_eV": -0.07, "alignment": "staggered (type II), with the lower conduction edge in MgI₂ and the higher valence edge in La₂O₃"}, "standard_errors": {}, "definitions": {"valence_offset_eV": "The film's valence edge less the substrate's.", "conduction_offset_eV": "The film's conduction edge less the substrate's.", "work_of_separation_J_per_m2": "The energy to part the interface into two relaxed slabs, with the film still strained.", "shortest_distance_across_A": "The shortest distance between an atom of the substrate and one of the film.", "interface_dipole_eV": "How far joining raises the film's levels against the substrate's, from where a common vacuum level puts them."}, "search": ["the learned potential PET-MAD, with D3's dispersion, relaxed 32 placings, and has a work of separation of 0.39 J/m² for this one", "La₂O₃ ends, before relaxing and in one cell of its face, in O, LaO at 0.8 Å, La at 1.2 Å, O at 1.9 Å", "MgI₂ ends, before relaxing and in one cell of its face, in I, Mg at 1.7 Å"], "other_endings": [], "bonding": "shortest distance across 3.32 Å (I–O, the film's atom first); contacts within 1.17 times their covalent radii and 0.7 Å of both atoms' shortest: I–La 3.7 per nm² at 3.54–3.75 Å", "structure": {"cell_A": [[-1.962, 6.963, 0.0], [-13.734, -6.963, 0.0], [0.0, 0.0, 53.76]], "symbols": "O La O La O O La O La O O La O La O O La O La O O La O La O O La O La O O La O La O O La O La O O La O La O O La O La O O La O La O O La O La O O La O La O O La O La O O La O La O O La O La O O La O La O O La O La O O La O La O O La O La O O La O La O O La O La O O La O La O O La O La O O La O La O O La O La O O La O La O O La O La O I Mg I I Mg I I Mg I I Mg I I Mg I I Mg I I Mg I I Mg I I Mg I I Mg I I Mg I I Mg I I Mg I I Mg I I Mg I I Mg I I Mg I I Mg I I Mg I I Mg I I Mg I", "substrate_atoms": 140, "positions_from_the_learned_potential_A": [[-7.85, -1.0, 7.4], [-5.89, -2.13, 7.98], [-9.81, 2.83, 8.41], [-7.85, 1.05, 8.54], [-9.81, -0.06, 9.19], [-5.89, -2.62, 10.25], [-7.85, -3.78, 10.88], [-7.85, 1.31, 11.09], [-5.89, -0.53, 11.47], [-7.85, -1.65, 12.11], [-9.81, 2.65, 13.2], [-7.85, 1.53, 13.87], [-5.89, -0.33, 14.13], [-7.85, -2.18, 14.39], [-7.85, 3.65, 15.06], [-7.85, 0.99, 16.17], [-5.89, -0.13, 16.84], [-7.85, -1.99, 17.1], [-7.85, 3.12, 17.36], [-9.81, 1.99, 18.03], [-5.89, -0.66, 19.14], [-7.85, -1.79, 19.8], [-7.85, 3.32, 20.07], [-9.81, 1.46, 20.33], [-7.85, 0.34, 20.99], [-7.85, -2.32, 22.08], [-7.85, 3.51, 22.74], [-9.82, 1.7, 23.1], [-7.85, -0.19, 23.32], [-5.88, -1.36, 23.92], [-7.85, 3.04, 25.02], [-9.81, 1.95, 25.69], [-11.74, 0.19, 25.76], [-5.88, -1.83, 26.2], [-7.85, -2.94, 26.77], [-3.93, -1.0, 7.4], [-3.93, 4.84, 7.98], [-5.88, 2.83, 8.41], [-3.93, 1.05, 8.54], [-5.89, -0.06, 9.19], [-3.92, 4.35, 10.25], [-5.89, 3.18, 10.88], [-3.93, 1.31, 11.09], [-1.96, -0.53, 11.47], [-3.92, -1.65, 12.11], [-5.89, 2.65, 13.2], [-3.92, 1.53, 13.87], [-1.96, -0.33, 14.13], [-5.89, 4.78, 14.39], [-3.92, 3.65, 15.06], [-3.92, 0.99, 16.17], [-1.96, -0.13, 16.84], [-3.92, -1.99, 17.1], [-3.92, 3.12, 17.36], [-5.89, 1.99, 18.03], [-1.96, -0.66, 19.14], [-3.92, -1.79, 19.8], [-3.92, 3.32, 20.07], [-5.89, 1.46, 20.33], [-3.92, 0.34, 20.99], [-5.88, 4.64, 22.07], [-3.92, 3.51, 22.73], [-5.89, 1.7, 23.09], [-3.92, -0.19, 23.32], [-3.92, 5.61, 23.92], [-3.92, 3.02, 25.01], [-5.89, 1.94, 25.68], [-7.82, 0.16, 25.75], [-3.93, 5.13, 26.19], [-5.88, 4.01, 26.77], [-1.96, 5.97, 7.4], [-13.74, -2.13, 7.98], [-1.96, 2.83, 8.41], [-13.74, -5.92, 8.54], [-1.96, -0.06, 9.19], [-13.73, -2.62, 10.25], [-1.96, 3.18, 10.88], [-13.74, -5.66, 11.09], [-13.73, -0.53, 11.47], [-1.96, 5.31, 12.11], [-1.96, 2.65, 13.2], [-13.73, -5.44, 13.87], [-13.73, -0.33, 14.13], [-1.96, 4.78, 14.39], [-13.73, -3.31, 15.06], [-13.73, -5.97, 16.17], [-13.73, -0.13, 16.84], [-1.96, 4.98, 17.1], [-13.73, -3.84, 17.36], [-1.96, 1.99, 18.03], [-13.73, -0.66, 19.14], [-1.96, 5.17, 19.8], [-13.73, -3.65, 20.07], [-1.96, 1.46, 20.33], [-13.73, -6.63, 20.99], [-1.95, 4.64, 22.08], [-13.73, -3.45, 22.75], [-1.95, 1.69, 23.09], [-1.96, 6.78, 23.32], [-13.73, -1.35, 23.95], [-13.74, -3.93, 25.02], [-1.96, 1.94, 25.69], [-3.91, 0.14, 25.75], [-13.75, -1.83, 26.22], [-1.97, 4.02, 26.76], [-11.77, -1.0, 7.4], [-9.82, -2.13, 7.98], [-11.77, -4.13, 8.41], [-11.77, 1.05, 8.54], [-13.73, -0.06, 9.19], [-9.81, -2.62, 10.25], [-11.77, -3.78, 10.88], [-11.77, 1.31, 11.09], [-9.81, -0.53, 11.47], [-11.77, -1.65, 12.11], [-11.77, -4.31, 13.2], [-11.77, 1.53, 13.87], [-9.81, -0.33, 14.13], [-11.77, -2.18, 14.39], [-9.81, -3.31, 15.06], [-11.77, 0.99, 16.17], [-9.81, -0.13, 16.84], [-11.77, -1.99, 17.1], [-9.81, -3.84, 17.36], [-11.77, -4.97, 18.03], [-9.81, -0.66, 19.14], [-11.77, -1.79, 19.8], [-9.81, -3.65, 20.07], [-11.77, -5.5, 20.33], [-11.77, 0.34, 20.99], [-11.77, -2.32, 22.08], [-9.81, -3.45, 22.76], [-11.77, -5.27, 23.1], [-11.77, -0.18, 23.33], [-9.81, -1.36, 23.95], [-9.81, -3.91, 25.04], [-11.77, -5.02, 25.7], [-13.73, -6.8, 25.77], [-9.81, -1.82, 26.23], [-11.79, -2.93, 26.76], [-9.59, 2.93, 46.36], [-7.15, 2.26, 44.74], [-5.83, -2.39, 43.11], [-9.6, 2.94, 39.59], [-7.16, 2.27, 37.95], [-5.84, -2.37, 36.31], [-9.61, 2.94, 32.87], [-7.19, 2.31, 31.25], [-5.92, -2.31, 29.7], [-11.83, -5.03, 46.36], [-11.35, 1.26, 44.74], [-10.03, -3.38, 43.11], [-11.84, -5.02, 39.59], [-11.36, 1.28, 37.95], [-10.04, -3.37, 36.31], [-11.87, -5.0, 32.84], [-11.39, 1.32, 31.27], [-10.08, -3.35, 29.64], [-10.71, -1.05, 46.36], [-8.27, -1.72, 44.74], [-8.91, 0.6, 43.11], [-10.72, -1.04, 39.59], [-8.28, -1.71, 37.95], [-8.92, 0.61, 36.31], [-10.78, -1.01, 32.83], [-8.35, -1.69, 31.29], [-9.01, 0.65, 29.54], [-2.3, 0.94, 46.36], [-13.59, -6.69, 44.74], [-14.24, -4.38, 43.11], [-2.31, 0.95, 39.59], [-13.6, -6.68, 37.95], [-14.25, -4.36, 36.31], [-2.35, 0.99, 32.84], [-13.64, -6.63, 31.26], [-14.29, -4.37, 29.55], [-14.92, -2.05, 46.36], [-12.47, -2.71, 44.74], [-13.12, -0.4, 43.11], [-14.93, -2.03, 39.59], [-12.48, -2.7, 37.95], [-13.12, -0.39, 36.31], [-14.94, -2.02, 32.8], [-12.52, -2.7, 31.21], [-13.19, -0.34, 29.55], [-6.51, -0.06, 46.36], [-4.07, -0.72, 44.74], [-4.71, 1.59, 43.11], [-6.52, -0.04, 39.59], [-4.07, -0.71, 37.95], [-4.72, 1.6, 36.31], [-6.58, 0.01, 32.86], [-4.15, -0.67, 31.29], [-4.79, 1.63, 29.54], [-5.38, 3.92, 46.36], [-2.94, 3.25, 44.74], [-3.59, 5.57, 43.11], [-5.4, 3.93, 39.59], [-2.95, 3.27, 37.95], [-3.59, 5.58, 36.31], [-5.4, 3.94, 32.84], [-2.99, 3.28, 31.21], [-3.67, 5.64, 29.66]], "relaxed_positions_A": [[-7.85, -1.0, 7.4], [-5.89, -2.13, 7.98], [-9.81, 2.83, 8.41], [-7.85, 1.05, 8.54], [-9.81, -0.06, 9.19], [-5.89, -2.62, 10.25], [-7.85, -3.78, 10.88], [-7.85, 1.31, 11.09], [-5.89, -0.53, 11.47], [-7.85, -1.65, 12.11], [-9.81, 2.65, 13.2], [-7.85, 1.53, 13.87], [-5.89, -0.33, 14.13], [-7.85, -2.18, 14.39], [-7.85, 3.65, 15.06], [-7.85, 0.99, 16.17], [-5.89, -0.13, 16.84], [-7.85, -1.99, 17.1], [-7.85, 3.12, 17.36], [-9.81, 1.99, 18.03], [-5.89, -0.66, 19.14], [-7.85, -1.79, 19.8], [-7.85, 3.32, 20.07], [-9.81, 1.46, 20.33], [-7.85, 0.34, 20.99], [-7.85, -2.36, 22.09], [-7.85, 3.48, 22.75], [-9.82, 1.64, 23.14], [-7.85, -0.23, 23.33], [-5.88, -1.39, 23.95], [-7.85, 2.98, 25.05], [-9.82, 1.87, 25.71], [-11.75, 0.12, 25.83], [-5.89, -1.91, 26.22], [-7.85, -3.03, 26.87], [-3.93, -1.0, 7.4], [-3.93, 4.84, 7.98], [-5.88, 2.83, 8.41], [-3.93, 1.05, 8.54], [-5.89, -0.06, 9.19], [-3.92, 4.35, 10.25], [-5.89, 3.18, 10.88], [-3.93, 1.31, 11.09], [-1.96, -0.53, 11.47], [-3.92, -1.65, 12.11], [-5.89, 2.65, 13.2], [-3.92, 1.53, 13.87], [-1.96, -0.33, 14.13], [-5.89, 4.78, 14.39], [-3.92, 3.65, 15.06], [-3.92, 0.99, 16.17], [-1.96, -0.13, 16.84], [-3.92, -1.99, 17.1], [-3.92, 3.12, 17.36], [-5.89, 1.99, 18.03], [-1.96, -0.66, 19.14], [-3.92, -1.79, 19.8], [-3.92, 3.32, 20.07], [-5.89, 1.46, 20.33], [-3.92, 0.34, 20.99], [-5.89, 4.6, 22.08], [-3.92, 3.48, 22.75], [-5.89, 1.64, 23.13], [-3.92, -0.23, 23.32], [-3.92, 5.57, 23.95], [-3.93, 2.97, 25.04], [-5.89, 1.86, 25.71], [-7.82, 0.09, 25.82], [-3.94, 5.04, 26.22], [-5.89, 3.92, 26.86], [-1.96, 5.97, 7.4], [-13.74, -2.13, 7.98], [-1.96, 2.83, 8.41], [-13.74, -5.92, 8.54], [-1.96, -0.06, 9.19], [-13.73, -2.62, 10.25], [-1.96, 3.18, 10.88], [-13.74, -5.66, 11.09], [-13.73, -0.53, 11.47], [-1.96, 5.31, 12.11], [-1.96, 2.65, 13.2], [-13.73, -5.44, 13.87], [-13.73, -0.33, 14.13], [-1.96, 4.78, 14.39], [-13.73, -3.31, 15.06], [-13.73, -5.97, 16.17], [-13.73, -0.13, 16.84], [-1.96, 4.98, 17.1], [-13.73, -3.84, 17.36], [-1.96, 1.99, 18.03], [-13.73, -0.66, 19.14], [-1.96, 5.17, 19.8], [-13.73, -3.65, 20.07], [-1.96, 1.46, 20.33], [-13.73, -6.63, 20.99], [-1.96, 4.6, 22.09], [-13.73, -3.48, 22.76], [-1.96, 1.64, 23.14], [-1.96, 6.73, 23.33], [-13.73, -1.39, 23.98], [-13.75, -3.98, 25.05], [-1.97, 1.86, 25.71], [-3.92, 0.08, 25.82], [-13.75, -1.91, 26.24], [-1.98, 3.93, 26.86], [-11.77, -1.0, 7.4], [-9.82, -2.13, 7.98], [-11.77, -4.13, 8.41], [-11.77, 1.05, 8.54], [-13.73, -0.06, 9.19], [-9.81, -2.62, 10.25], [-11.77, -3.78, 10.88], [-11.77, 1.31, 11.09], [-9.81, -0.53, 11.47], [-11.77, -1.65, 12.11], [-11.77, -4.31, 13.2], [-11.77, 1.53, 13.87], [-9.81, -0.33, 14.13], [-11.77, -2.18, 14.39], [-9.81, -3.31, 15.06], [-11.77, 0.99, 16.17], [-9.81, -0.13, 16.84], [-11.77, -1.99, 17.1], [-9.81, -3.84, 17.36], [-11.77, -4.97, 18.03], [-9.81, -0.66, 19.14], [-11.77, -1.79, 19.8], [-9.81, -3.65, 20.07], [-11.77, -5.5, 20.33], [-11.77, 0.34, 20.99], [-11.77, -2.36, 22.09], [-9.81, -3.48, 22.77], [-11.77, -5.32, 23.15], [-11.77, -0.23, 23.33], [-9.81, -1.39, 23.98], [-9.82, -3.97, 25.06], [-11.78, -5.09, 25.71], [-13.73, -6.86, 25.83], [-9.82, -1.9, 26.25], [-11.79, -3.02, 26.86], [-9.6, 2.93, 46.48], [-7.16, 2.26, 44.86], [-5.84, -2.39, 43.22], [-9.61, 2.94, 39.71], [-7.16, 2.27, 38.07], [-5.84, -2.37, 36.43], [-9.61, 2.94, 32.95], [-7.18, 2.29, 31.28], [-5.91, -2.33, 29.74], [-11.84, -5.03, 46.48], [-11.36, 1.27, 44.86], [-10.04, -3.38, 43.22], [-11.85, -5.02, 39.71], [-11.37, 1.28, 38.07], [-10.05, -3.37, 36.43], [-11.86, -5.01, 32.93], [-11.37, 1.31, 31.29], [-10.08, -3.36, 29.69], [-10.72, -1.05, 46.48], [-8.28, -1.72, 44.86], [-8.92, 0.6, 43.22], [-10.73, -1.04, 39.71], [-8.29, -1.71, 38.07], [-8.93, 0.61, 36.43], [-10.77, -1.02, 32.9], [-8.34, -1.7, 31.3], [-8.99, 0.64, 29.59], [-2.31, 0.94, 46.48], [-13.6, -6.69, 44.86], [-14.25, -4.37, 43.22], [-2.32, 0.95, 39.71], [-13.61, -6.68, 38.07], [-14.25, -4.36, 36.43], [-2.36, 0.99, 32.93], [-13.63, -6.63, 31.29], [-14.29, -4.37, 29.61], [-14.92, -2.05, 46.48], [-12.48, -2.71, 44.86], [-13.12, -0.4, 43.22], [-14.93, -2.03, 39.71], [-12.49, -2.7, 38.07], [-13.13, -0.38, 36.43], [-14.94, -2.03, 32.88], [-12.51, -2.71, 31.23], [-13.18, -0.35, 29.61], [-6.51, -0.06, 46.48], [-4.07, -0.72, 44.86], [-4.72, 1.59, 43.22], [-6.52, -0.04, 39.71], [-4.08, -0.71, 38.07], [-4.72, 1.61, 36.43], [-6.58, -0.01, 32.93], [-4.14, -0.67, 31.32], [-4.78, 1.62, 29.6], [-5.39, 3.92, 46.48], [-2.95, 3.25, 44.86], [-3.59, 5.57, 43.22], [-5.4, 3.94, 39.71], [-2.96, 3.27, 38.07], [-3.6, 5.58, 36.43], [-5.4, 3.94, 32.92], [-2.98, 3.27, 31.23], [-3.67, 5.64, 29.7]], "largest_force_eV_per_A": 0.062}, "run_times": ["structure search with the learned potential PET-MAD and D3 (203 atoms): 269 s on 16 vCPUs (AMD EPYC).", "r²SCAN+rVV10 potentials and edges of a bulk crystal in our DFT code, 2 runs (3 to 5 atoms): 5 to 6 s each on 16 vCPUs (AMD EPYC).", "HSE06 band edges of a bulk crystal in our DFT code, 2 runs (3 to 5 atoms): 6 to 7 s each on 16 vCPUs (AMD EPYC).", "r²SCAN+rVV10 relaxation of a slab in our DFT code, 3 runs (63 to 203 atoms): 23 to 2,162 s each on 16 vCPUs (AMD EPYC).", "r²SCAN+rVV10 single point of a slab in our DFT code, 3 runs (63 to 203 atoms): 28 to 1,195 s each on 16 vCPUs (AMD EPYC, Intel Xeon)."]}